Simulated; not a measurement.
{"title": "Diffusion of Ge through ordered TiTaN₂, as an interstitial", "series": ["Ge in conducting nitrides, between the sites", "Guests in ordered TiTaN₂, between the sites"], "method": "Plane-wave PAW DFT in our DFT code, in a neutral periodic cell of the ideal crystal, of fixed size, at 0 K, with no zero-point energy or spin–orbit coupling. The learned potential PET-OMat-S 1.0 proposed starting structures, and gives none of the values. r²SCAN relaxed them with quicker settings: a 2×2×2 k-mesh, a smearing of 0.2 eV, coarser grids, larger cores for a host's late metals, and plane waves that fade out around 390 eV. r²SCAN's energies are single points at those structures, on a 6×6×6 mesh (interpolated from a coarser one) with that cutoff at 510 eV and a search for lower electronic and magnetic states, and are extrapolated from a smearing of 0.1 eV to none. PBEsol, RPBE and optB86b-vdW gave single points on the coarse mesh, with spin only where r²SCAN has moments and with those structures stretched to each one's own lattice, and take r²SCAN's correction for the mesh. Tantalum has 13 valence electrons.", "search": "The potential found 25 forms and tried 118 paths between them. r²SCAN then made 26 relaxations, screened the saddles that could matter by single points, and made 27 climbing-image elastic bands, from bent starts. No saddle's vibrations were calculated. The search lets the guest push out a host atom that stays near, but adds no other defect to the ideal crystal. This is diffusion through the perfect lattice, while in a real film grain boundaries are often much faster.", "definitions": "The migration barrier is the highest saddle of the lowest path found on which the guest can travel without end, over the defect's lowest form. The highest saddle over the guest's own element is the solution energy plus the barrier. The guest comes from diamond-cubic Ge. A relaxation volume is by how much the defect would swell the crystal at a fixed shape (which the bulk modulus also assumes), and directions are on the conventional cell's three axes.", "known_errors": "Interstitials' barriers in compounds haven't been checked against measurements. In tests, a final mesh 1.6 times as dense moved 9 barriers by 0.01 eV on average (0.4% of their size, and 0.03 eV at most), and 21 vacancies' formation energies by 0.03 eV on average (1.4% of their size, and 0.13 eV at most). Cells of twice the size moved 14 barriers by 0.09 eV on average (3.0% of their size, and 0.39 eV at most), and 12 vacancies' formation energies by 0.07 eV on average (2.3% of their size, and 0.29 eV at most). VASP in our DFT code's place moved 7 barriers by 0.01 eV on average (0.3% of their size, and 0.02 eV at most), and 4 vacancies' formation energies by 0.01 eV on average (0.3% of their size, and 0.02 eV at most). The search can miss a lower path or form. Of 53 routes that a test searched again, twice as hard and with other potentials, 4 ended with a saddle or a resting form over 0.1 eV lower, and 2 with one that much higher, by up to 23% of the barrier. ", "host": {"name": "ordered TiTaN₂", "structure": "rock salt with its two metals in the γ-LiFeO₂ order, as a model of the random alloy", "space_group": "I4_1/amd (141)", "r²SCAN lattice constants, Å": [4.319, 4.319, 8.647], "r²SCAN bulk modulus, GPa": 322, "supercell": "128 sites, at least 12.22 Å from their images", "formation energy, eV per atom": {"r²SCAN": -1.5, "PBEsol": -1.53, "RPBE": -1.12, "optB86b-vdW": -1.53}, "r²SCAN mean Bader charges, e": {"Ti": 1.74, "Ta": 2.06, "N": -1.9}}, "values": {"migration barrier, eV": {"r²SCAN": 2.22, "PBEsol": 1.96, "RPBE": 1.9, "optB86b-vdW": 1.96}, "solution energy, eV": {"r²SCAN": 8.97, "PBEsol": 9.56, "RPBE": 8.79, "optB86b-vdW": 9.27}, "highest saddle over the guest's own element, eV": {"r²SCAN": 11.19, "PBEsol": 11.52, "RPBE": 10.69, "optB86b-vdW": 11.23}, "directions": "That barrier is for travel in all three dimensions.", "with the guest never resting on a host atom's site": {"lowest such form over the lowest of all, eV": {"r²SCAN": 1.08, "PBEsol": 1.36, "RPBE": 1.2, "optB86b-vdW": 1.25}, "migration barrier from that form, eV": {"r²SCAN": 1.44, "PBEsol": 0.92, "RPBE": 1.05, "optB86b-vdW": 1.03}}, "agreement": "r²SCAN, PBEsol, RPBE and optB86b-vdW put the migration barrier from 1.90 to 2.22 eV, a spread of 14% of r²SCAN's value."}, "rates": {"about": "Each is log₁₀ of a rate in s⁻¹, as ν exp(−E/kT) with that functional's energy. ν is 6.3 THz, the frequency in a sine-shaped well of the limiting hop's r²SCAN height, length and mass. That leaves out the entropy and the number of equivalent hops, which can add two or more decades, and an error of 0.1 eV is 0.75 decades at 400 °C.", "one interstitial's passages over the highest saddle": {"100 °C": {"r²SCAN": -17.2, "PBEsol": -13.7, "RPBE": -12.8, "optB86b-vdW": -13.6}, "400 °C": {"r²SCAN": -3.8, "PBEsol": -1.9, "RPBE": -1.4, "optB86b-vdW": -1.8}, "800 °C": {"r²SCAN": 2.4, "PBEsol": 3.6, "RPBE": 3.9, "optB86b-vdW": 3.6}}}, "the lowest form, in r²SCAN": {"form": "The guest is on a site of N, 0.07 Å from its centre. Empty or shared site: N (3.0 Å from the guest). An atom of N lies off the sites, 1.82 Å from the guest. An atom of N (3.9 Å from the guest) lies off the sites, 1.83 Å from an atom of Ti.", "guest's nearest atoms' distances, Å": {"N": [1.82]}, "guest's Bader charge, e": -0.59, "guest's Bader volume, Å³": 14.5, "guest's moment, μB": 0.0, "relaxation volume, Å³": 26.4, "atoms around the guest (x y z from it, Å)": "N 0.00 -1.34 1.23; Ti -0.01 2.38 -0.09; Ta 0.00 -0.10 -2.42; Ta 2.42 -0.01 -0.27; Ti 0.01 0.18 2.43; Ta -2.42 -0.02 -0.27; Ti 0.00 -2.49 -0.33; N 2.21 0.00 2.05; N -2.21 0.02 2.06; N -0.01 2.09 -2.19; N 0.00 2.21 2.10; N -2.19 2.13 -0.08; N 2.19 2.13 -0.09; N -2.20 -2.16 -0.18; N 2.20 -2.17 -0.16; N 2.15 -0.02 -2.36; N -2.14 -0.03 -2.37; N 0.00 -2.27 -2.32; Ta -1.82 -2.14 2.00; Ta 1.83 -2.15 2.01"}, "the highest saddle, in r²SCAN": {"on a hop in which": "an atom of N moves 1.46 Å, the guest moves 1.33 Å and an atom of Ti moves 1.05 Å", "guest's nearest atoms' distances, Å": {"N": [1.82, 2.24], "Ti": [2.21, 2.28]}, "guest's Bader charge, e": 0.04, "guest's Bader volume, Å³": 12.5, "guest's moment, μB": 0.0, "relaxation volume, Å³": 27.2, "atoms around the guest (x y z from it, Å)": "N -1.12 0.46 -1.37; Ti -0.92 0.65 1.90; N 1.73 0.21 1.41; Ti 2.00 0.25 -1.07; Ta -0.59 -2.16 -0.94; N -0.56 -2.05 1.42; Ta -0.61 2.38 -0.72; N 1.69 -1.99 -0.83; Ti -2.85 0.31 -0.64; N 1.61 2.36 -0.82; Ta 1.63 -2.03 1.43; N -0.57 2.55 1.51; N -2.82 0.21 1.46; Ta 1.65 2.42 1.39; Ta -0.61 0.31 -3.25; N -2.72 -1.88 -0.82; N 1.58 0.22 -3.03"}, "path": {"about": "Energies here are r²SCAN's with the quicker settings, over form A, which is the lowest with the final ones. These hops can be repeated without end, and each round advances the guest by 2.16 Å along [0 1 0] on average.", "forms": {"A": {"energy, eV": 0.0, "form": "The guest is on a site of N, 0.07 Å from its centre. Empty or shared site: N (3.0 Å from the guest). An atom of N lies off the sites, 1.82 Å from the guest. An atom of N (3.9 Å from the guest) lies off the sites, 1.83 Å from an atom of Ti."}, "B": {"energy, eV": 0.35, "form": "The guest is on a site of N, 0.26 Å from its centre. An atom of N lies off the sites, 1.8 Å from the guest."}, "C": {"energy, eV": 0.35, "form": "The guest is on a site of N, 0.07 Å from its centre. Empty or shared site: N (3.0 Å from the guest). An atom of N lies off the sites, 1.81 Å from the guest. An atom of N (3.9 Å from the guest) lies off the sites, 1.84 Å from an atom of Ti."}, "D": {"energy, eV": 0.39, "form": "The guest is on a site of N, 0.08 Å from its centre. Empty or shared site: N (3.0 Å from the guest). An atom of N lies off the sites, 1.83 Å from the guest. An atom of N (3.9 Å from the guest) lies off the sites, 1.83 Å from an atom of Ti."}, "E": {"energy, eV": 0.42, "form": "The guest is on a site of N, 0.27 Å from its centre. An atom of N lies off the sites, 1.84 Å from the guest."}, "F": {"energy, eV": 1.09, "form": "The guest lies off the sites, 0.87 Å from the nearest. Empty or shared site: Ti (0.9 Å from the guest). An atom of Ti (2.2 Å from the guest) lies off the sites, 1.94 Å from an atom of N."}, "G": {"energy, eV": 1.85, "form": "The guest lies off the sites, 1.5 Å from the nearest. Empty or shared site: Ti (1.5 Å from the guest). An atom of Ti (2.2 Å from the guest) lies off the sites, 1.92 Å from an atom of N."}}, "hops": [{"from": "A", "to": "B", "in which": "an atom of N moves 0.87 Å", "top, eV": 0.74}, {"from": "B", "to": "C", "in which": "an atom of N moves 1.18 Å", "top, eV": 0.92}, {"from": "C", "to": "B", "in which": "an atom of N moves 1.18 Å", "top, eV": 0.92}, {"from": "B", "to": "D", "in which": "an atom of N moves 1.17 Å", "top, eV": 0.95}, {"from": "D", "to": "E", "in which": "an atom of N moves 0.94 Å", "top, eV": 0.96}, {"from": "E", "to": "F", "in which": "an atom of N moves 1.46 Å, the guest moves 1.33 Å and an atom of Ti moves 1.05 Å", "top, eV": 2.2}, {"from": "F", "to": "G", "in which": "an atom of Ti moves 0.7 Å", "top, eV": null, "note": "Its top wasn't converged in DFT, but was judged to lie below the highest."}, {"from": "G", "to": "F", "in which": "an atom of Ti moves 0.7 Å", "top, eV": null, "note": "Its top wasn't converged in DFT, but was judged to lie below the highest."}, {"from": "F", "to": "E", "in which": "an atom of N moves 1.46 Å, the guest moves 1.33 Å and an atom of Ti moves 1.05 Å", "top, eV": 2.2}, {"from": "E", "to": "D", "in which": "an atom of N moves 0.94 Å", "top, eV": 0.96}, {"from": "D", "to": "B", "in which": "an atom of N moves 1.17 Å", "top, eV": 0.95}, {"from": "B", "to": "A", "in which": "an atom of N moves 0.87 Å", "top, eV": 0.74}]}, "run_times": ["r²SCAN relaxation of the perfect supercell, in our DFT code (128 atoms): 82 s on 16 vCPUs (AMD EPYC).", "r²SCAN single points at the full cutoff, on the fine mesh with a search for lower electronic states, and on the coarse mesh, in our DFT code (128 atoms): 733 s on 32 vCPUs (AMD EPYC).", "single points in PBEsol, RPBE, optB86b-vdW, in our DFT code (128 atoms): 118 s on 8 vCPUs (AMD EPYC).", "relaxations of a reference crystal or molecule in each functional, in our DFT code, 10 runs (1 to 8 atoms): 5 to 110 s each on 8 vCPUs (AMD EPYC).", "a search for forms and paths with the learned potential PET-OMat-S 1.0, which only proposes structures (129 atoms): 1,819 s on 8 vCPUs (AMD EPYC).", "a stretch of the search for the lowest path, which is many r²SCAN relaxations and elastic bands, in our DFT code (129 atoms): 857 s on one H100.", "r²SCAN single points at the full cutoff, on the fine mesh with a search for lower electronic states, and on the coarse mesh, in our DFT code, 6 runs (129 atoms): 43 to 50 s each on one H100.", "single points in PBEsol, RPBE, optB86b-vdW, in our DFT code (129 atoms): 45 s on one H100."]}